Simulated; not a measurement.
{"material": "Cmce P(010) on Pm-3m Na₃OCl(100)", "family": "junctions of semiconductors and insulators", "design": {"substrate": "Na3OCl", "film": "P", "fit": 1}, "method": "One abrupt interface between two stoichiometric slabs in vacuum, at 0 K, with the film strained to the substrate. Indices are on the axes of each space group's standard setting. Each crystal was relaxed beforehand in r²SCAN+rVV10 in VASP. The learned potential PET-MAD ranked its faces and endings, and with D3 chose the arrangement, and but for magnetic metals and some other magnets set the film's thinning and inner displacements and each slab's far face, which DFT holds as they are. r²SCAN+rVV10 in our DFT code (PAW, 480 eV, dipole correction) relaxed up to 6 Å on each side of the interface, and the same atoms of each slab alone, for up to three pairs of endings. The values are those of the pair with the highest work of separation less the cost of its two cuts, which is the potential's less what the bare slabs gain in DFT. Band edges are those of the unstrained bulk crystals in HSE06, plus any spin–orbit shift from r²SCAN in VASP, lined up by the atoms' potentials in each slab's middle, and followed to the interface along any field there.", "check_against_measurements": {"summary": "The valence offsets were compared with published measurements on 103 pairs, whatever face was measured, and the conduction offsets on 40, many of them derived from measured gaps. They were 0.91 and 0.93 eV off (root mean square). Half of the valence offsets were within 0.38 eV, but 19 missed by over 1 eV, and the worst by 3.9 eV. Sorted afterwards, those with a face that is said to be made neutral by a partly filled plane, or with a warning of a field, did no better than predicting no change, and those with a gap of over 6 eV were about 1.2 eV off. The work and the dipole are unchecked. About a fifth of the library was added after this comparison: most of its magnets, ordered alloys and semimetals, every crystal of over 24 atoms, and those with Pr, Nd or a noble gas.", "properties": {"valence offset": {"bar": "missed, with a mean error in a change of 0.92 eV, against a bar of 0.35 and 1.76 for predicting no change", "least_change_taken_as_resolved": "0.95 eV"}, "conduction offset": {"bar": "missed, with a mean error in a change of 0.70 eV, against a bar of 0.35 and 1.42 for predicting no change", "least_change_taken_as_resolved": "0.95 eV"}}}, "known_limit": "Our DFT code often warns that a k-mesh, which is shifted off Γ, lacks the crystal's symmetry. For 107 bulk crystals with that warning, the HSE06 gaps were within 0.1 eV of VASP's. Its effect on the slabs is untested.", "warnings": ["Nothing tests how far the two crystals would react in time, or whether this interface could be grown. Other faces, endings or oxygen contents can give very different values."], "caution": "Some of these results are doubtful; see the notes after them.", "substrate": {"formula": "Na3OCl", "space_group": "Pm-3m", "lattice_lengths_A": [4.433, 4.433, 4.433], "face": "(100)", "cells_in_the_ending": 1, "outer_planes_before_relaxing": "Na₂O, NaCl at 2.2 Å", "on_the_relaxed_bare_face": "each element's outermost atom lies at a depth of 0.0 Å for Na, 0.0 Å for O and 2.2 Å for Cl", "hse06_gap_eV": 3.66, "r2scan_rvv10_gap_without_spin_orbit_coupling_eV": 2.75, "spin_orbit_coupling_included": false, "bare_ionisation_energy_eV": 5.37, "bare_electron_affinity_eV": 1.71}, "film": {"formula": "P", "space_group": "Cmce", "lattice_lengths_A": [3.287, 10.659, 4.484], "face": "(010)", "cells_in_the_ending": 1, "outer_planes_before_relaxing": "P₂, P₂ at 2.1 Å", "note": "The lattice lengths are the unstrained crystal's, and the bare levels the strained film's.", "hse06_gap_eV": 0.39, "r2scan_rvv10_gap_without_spin_orbit_coupling_eV": 0.01, "spin_orbit_coupling_included": false, "bare_ionisation_energy_eV": 4.67, "bare_electron_affinity_eV": 4.28}, "fit": "4 cells of P(010) on 3 of Na₃OCl(100), with [001] along [010], in 58.9 Å² and 155 atoms; the film is strained by +1.1% and −1.1% in the plane and −0.1% along its normal", "values": {"valence_offset_eV": 1.72, "conduction_offset_eV": -1.55, "work_of_separation_J_per_m2": 0.55, "shortest_distance_across_A": 2.8, "interface_dipole_eV": 1.02, "alignment": "straddling (type I), with the lower conduction edge in P and the higher valence edge in P"}, "standard_errors": {}, "definitions": {"valence_offset_eV": "The film's valence edge less the substrate's.", "conduction_offset_eV": "The film's conduction edge less the substrate's.", "work_of_separation_J_per_m2": "The energy to part the interface into two relaxed slabs, with the film still strained.", "shortest_distance_across_A": "The shortest distance between an atom of the substrate and one of the film.", "interface_dipole_eV": "How far joining raises the film's levels against the substrate's, from where a common vacuum level puts them."}, "search": ["the learned potential PET-MAD, with D3's dispersion, relaxed 32 placings of 2 pairs of endings, and has a work of separation of 0.78 J/m² for this one", "Na₃OCl ends, before relaxing and in one cell of its face, in Na₂O, NaCl at 2.2 Å", "P ends, before relaxing and in one cell of its face, in P₂, P₂ at 2.1 Å"], "other_endings": ["in the same DFT with Na₃OCl ending in NaCl, Na₂O at 2.2 Å, which ranks 0.23 J/m² behind: valence offset +0.38 eV, conduction offset −2.89 eV, dipole +0.50 eV and work of separation 0.31 J/m², with a bare ionisation energy of 4.55 eV for Na₃OCl and P–Na nearest across (its joined cell's furthest atom, of Cl, moved 0.26 Å; less sure, for a field in a slab and charge in r²SCAN's own bands)"], "bonding": "shortest distance across 2.80 Å (P–O, the film's atom first); contacts within 1.17 times their covalent radii and 0.7 Å of both atoms' shortest: P–Na 15.3 per nm² at 2.93–3.18 Å", "structure": {"cell_A": [[4.433, 0.0, 0.0], [0.0, 13.298, 0.0], [0.0, 0.0, 60.48]], "symbols": "Na Cl Na Na O Na Cl Na Na O Na Cl Na Na O Na Cl Na Na O Na Cl Na Na O Na Cl Na Na O Na Cl Na Na O Na Cl Na Na O Na Cl Na Na O Na Cl Na Na O Na Cl Na Na O Na Cl Na Na O Na Cl Na Na O Na Cl Na Na O Na Cl Na Na O P P P P P P P P P P P P P P P P P P P P P P P P P P P P P P P P P P P P P P P P P P P P P P P P P P P P P P P P P P P P P P P P P P P P P P P P P P P P P P P P", "substrate_atoms": 75, "positions_from_the_learned_potential_A": [[2.22, 2.22, 7.24], [4.42, 0.0, 7.34], [4.43, 2.22, 9.43], [2.2, 0.0, 9.43], [2.22, 2.22, 9.41], [2.21, 2.21, 11.63], [4.43, 0.01, 11.64], [0.0, 2.22, 13.85], [2.22, 0.0, 13.85], [2.22, 2.22, 13.85], [2.22, 2.22, 16.06], [0.0, 0.0, 16.06], [0.0, 2.22, 18.28], [2.22, 0.0, 18.28], [2.22, 2.22, 18.28], [2.22, 2.22, 20.5], [0.0, 0.0, 20.5], [0.0, 2.22, 22.71], [2.22, 0.0, 22.71], [2.22, 2.22, 22.71], [2.24, 2.2, 24.92], [0.0, 0.01, 24.83], [0.06, 2.2, 27.45], [2.23, 13.29, 27.03], [2.27, 2.21, 27.12], [2.22, 6.65, 7.24], [4.42, 4.43, 7.34], [4.43, 6.65, 9.43], [2.2, 4.43, 9.43], [2.22, 6.65, 9.41], [2.21, 6.64, 11.63], [4.43, 4.44, 11.64], [0.0, 6.65, 13.85], [2.22, 4.43, 13.85], [2.22, 6.65, 13.85], [2.22, 6.65, 16.06], [0.0, 4.43, 16.06], [0.0, 6.65, 18.28], [2.22, 4.43, 18.28], [2.22, 6.65, 18.28], [2.22, 6.65, 20.5], [0.0, 4.43, 20.5], [0.0, 6.65, 22.71], [2.22, 4.43, 22.71], [2.22, 6.65, 22.71], [2.23, 6.64, 24.92], [0.01, 4.44, 24.83], [0.05, 6.63, 27.45], [2.29, 4.43, 27.02], [2.26, 6.64, 27.12], [2.22, 11.08, 7.24], [4.42, 8.87, 7.34], [4.43, 11.09, 9.43], [2.2, 8.87, 9.43], [2.22, 11.08, 9.41], [2.21, 11.08, 11.63], [4.43, 8.87, 11.64], [0.0, 11.08, 13.85], [2.22, 8.87, 13.85], [2.22, 11.08, 13.85], [2.22, 11.08, 16.06], [0.0, 8.87, 16.06], [0.0, 11.08, 18.28], [2.22, 8.87, 18.28], [2.22, 11.08, 18.28], [2.22, 11.08, 20.5], [0.0, 8.87, 20.5], [0.0, 11.08, 22.71], [2.22, 8.87, 22.71], [2.22, 11.08, 22.71], [2.19, 11.07, 24.93], [4.43, 8.87, 24.83], [4.4, 11.07, 27.46], [2.23, 8.86, 27.03], [2.18, 11.08, 27.13], [0.87, 1.05, 53.24], [3.85, 12.68, 53.23], [1.64, 1.04, 51.15], [3.09, 12.68, 51.14], [0.91, 12.68, 47.97], [3.89, 1.04, 47.96], [1.67, 12.67, 45.85], [3.13, 1.04, 45.84], [0.91, 1.04, 42.64], [3.89, 12.68, 42.63], [1.67, 1.04, 40.53], [3.13, 12.67, 40.52], [0.91, 12.68, 37.32], [3.89, 1.04, 37.31], [1.67, 12.67, 35.21], [3.13, 1.04, 35.2], [0.77, 1.05, 32.02], [3.75, 12.68, 32.0], [1.51, 1.06, 29.91], [2.98, 12.68, 29.9], [0.87, 4.37, 53.24], [3.85, 2.71, 53.23], [1.64, 4.37, 51.15], [3.09, 2.71, 51.14], [0.91, 2.71, 47.97], [3.89, 4.37, 47.96], [1.67, 2.7, 45.85], [3.13, 4.36, 45.84], [0.91, 4.37, 42.64], [3.89, 2.7, 42.63], [1.67, 4.36, 40.53], [3.13, 2.7, 40.52], [0.91, 2.71, 37.32], [3.89, 4.37, 37.31], [1.67, 2.7, 35.21], [3.13, 4.36, 35.2], [0.76, 4.37, 32.01], [3.73, 2.71, 32.01], [1.52, 4.38, 29.91], [2.99, 2.71, 29.89], [0.87, 7.7, 53.24], [3.85, 6.04, 53.23], [1.64, 7.69, 51.15], [3.09, 6.03, 51.14], [0.91, 6.03, 47.97], [3.89, 7.69, 47.96], [1.67, 6.02, 45.85], [3.13, 7.69, 45.84], [0.91, 7.69, 42.64], [3.89, 6.03, 42.63], [1.67, 7.69, 40.53], [3.13, 6.03, 40.52], [0.91, 6.03, 37.32], [3.89, 7.69, 37.31], [1.67, 6.02, 35.21], [3.13, 7.69, 35.2], [0.77, 7.7, 32.02], [3.73, 6.04, 32.01], [1.51, 7.7, 29.91], [2.99, 6.05, 29.89], [0.87, 11.02, 53.24], [3.85, 9.36, 53.23], [1.64, 11.02, 51.15], [3.09, 9.36, 51.14], [0.91, 9.35, 47.97], [3.89, 11.01, 47.96], [1.67, 9.35, 45.85], [3.13, 11.01, 45.84], [0.91, 11.02, 42.64], [3.89, 9.35, 42.63], [1.67, 11.01, 40.53], [3.13, 9.35, 40.52], [0.91, 9.35, 37.32], [3.89, 11.01, 37.31], [1.67, 9.35, 35.21], [3.13, 11.01, 35.2], [0.79, 11.02, 32.03], [3.75, 9.36, 32.0], [1.51, 11.03, 29.9], [2.98, 9.37, 29.9]], "relaxed_positions_A": [[2.22, 2.22, 7.24], [4.42, 0.0, 7.34], [4.43, 2.22, 9.43], [2.2, 0.0, 9.43], [2.22, 2.22, 9.41], [2.21, 2.21, 11.63], [4.43, 0.01, 11.64], [0.0, 2.22, 13.85], [2.22, 0.0, 13.85], [2.22, 2.22, 13.85], [2.22, 2.22, 16.06], [0.0, 0.0, 16.06], [0.0, 2.22, 18.28], [2.22, 0.0, 18.28], [2.22, 2.22, 18.28], [2.22, 2.22, 20.5], [0.0, 0.0, 20.5], [0.0, 2.22, 22.71], [2.22, 0.0, 22.71], [2.22, 2.22, 22.71], [2.25, 2.22, 24.93], [0.0, -0.01, 24.94], [0.06, 2.21, 27.42], [2.22, 13.3, 27.0], [2.28, 2.22, 27.14], [2.22, 6.65, 7.24], [4.42, 4.43, 7.34], [4.43, 6.65, 9.43], [2.2, 4.43, 9.43], [2.22, 6.65, 9.41], [2.21, 6.64, 11.63], [4.43, 4.44, 11.64], [0.0, 6.65, 13.85], [2.22, 4.43, 13.85], [2.22, 6.65, 13.85], [2.22, 6.65, 16.06], [0.0, 4.43, 16.06], [0.0, 6.65, 18.28], [2.22, 4.43, 18.28], [2.22, 6.65, 18.28], [2.22, 6.65, 20.5], [0.0, 4.43, 20.5], [0.0, 6.65, 22.71], [2.22, 4.43, 22.71], [2.22, 6.65, 22.71], [2.24, 6.64, 24.93], [0.03, 4.43, 24.93], [0.05, 6.64, 27.42], [2.28, 4.43, 27.0], [2.27, 6.64, 27.14], [2.22, 11.08, 7.24], [4.42, 8.87, 7.34], [4.43, 11.09, 9.43], [2.2, 8.87, 9.43], [2.22, 11.08, 9.41], [2.21, 11.08, 11.63], [4.43, 8.87, 11.64], [0.0, 11.08, 13.85], [2.22, 8.87, 13.85], [2.22, 11.08, 13.85], [2.22, 11.08, 16.06], [0.0, 8.87, 16.06], [0.0, 11.08, 18.28], [2.22, 8.87, 18.28], [2.22, 11.08, 18.28], [2.22, 11.08, 20.5], [0.0, 8.87, 20.5], [0.0, 11.08, 22.71], [2.22, 8.87, 22.71], [2.22, 11.08, 22.71], [2.17, 11.08, 24.93], [4.43, 8.87, 24.94], [4.37, 11.08, 27.43], [2.21, 8.86, 27.0], [2.16, 11.08, 27.16], [0.75, 1.06, 53.32], [3.73, 12.7, 53.31], [1.51, 1.06, 51.22], [2.97, 12.69, 51.21], [0.79, 12.69, 48.04], [3.76, 1.05, 48.03], [1.54, 12.68, 45.93], [3.01, 1.05, 45.92], [0.79, 1.05, 42.72], [3.76, 12.69, 42.71], [1.54, 1.05, 40.61], [3.01, 12.68, 40.6], [0.79, 12.69, 37.4], [3.76, 1.05, 37.39], [1.54, 12.68, 35.28], [3.01, 1.05, 35.27], [0.77, 1.06, 32.06], [3.75, 12.68, 32.04], [1.52, 1.05, 29.92], [2.99, 12.69, 29.92], [0.75, 4.38, 53.32], [3.73, 2.72, 53.31], [1.51, 4.38, 51.22], [2.97, 2.72, 51.21], [0.79, 2.72, 48.04], [3.76, 4.38, 48.03], [1.54, 2.71, 45.93], [3.01, 4.37, 45.92], [0.79, 4.38, 42.72], [3.76, 2.71, 42.71], [1.54, 4.37, 40.61], [3.01, 2.71, 40.6], [0.79, 2.72, 37.4], [3.76, 4.38, 37.39], [1.54, 2.71, 35.28], [3.01, 4.37, 35.27], [0.74, 4.37, 32.04], [3.71, 2.71, 32.06], [1.51, 4.37, 29.92], [2.98, 2.71, 29.91], [0.75, 7.71, 53.32], [3.73, 6.05, 53.31], [1.51, 7.7, 51.22], [2.97, 6.04, 51.21], [0.79, 6.04, 48.04], [3.76, 7.7, 48.03], [1.54, 6.04, 45.93], [3.01, 7.7, 45.92], [0.79, 7.7, 42.72], [3.76, 6.04, 42.71], [1.54, 7.7, 40.61], [3.01, 6.04, 40.6], [0.79, 6.04, 37.4], [3.76, 7.7, 37.39], [1.54, 6.04, 35.28], [3.01, 7.7, 35.27], [0.77, 7.69, 32.06], [3.72, 6.04, 32.06], [1.52, 7.7, 29.92], [2.98, 6.04, 29.91], [0.75, 11.03, 53.32], [3.73, 9.37, 53.31], [1.51, 11.03, 51.22], [2.97, 9.37, 51.21], [0.79, 9.36, 48.04], [3.76, 11.02, 48.03], [1.54, 9.36, 45.93], [3.01, 11.02, 45.92], [0.79, 11.03, 42.72], [3.76, 9.36, 42.71], [1.54, 11.02, 40.61], [3.01, 9.36, 40.6], [0.79, 9.36, 37.4], [3.76, 11.02, 37.39], [1.54, 9.36, 35.28], [3.01, 11.02, 35.27], [0.8, 11.03, 32.06], [3.76, 9.37, 32.04], [1.53, 11.02, 29.89], [2.99, 9.36, 29.91]], "largest_force_eV_per_A": 0.019}, "notes_on_the_results": {"warnings": ["r²SCAN all but closes P's gap, so its edges are less sure."]}, "run_times": ["structure search with the learned potential PET-MAD and D3 (155 atoms): 425 s on 16 vCPUs (AMD EPYC).", "r²SCAN+rVV10 potentials and edges of a bulk crystal in our DFT code, 2 runs (4 to 5 atoms): 4 to 6 s each on 16 vCPUs (AMD EPYC).", "HSE06 band edges of a bulk crystal in our DFT code, 2 runs (4 to 5 atoms): 7 s each on 16 vCPUs (AMD EPYC).", "r²SCAN+rVV10 relaxation of a slab in our DFT code, 5 runs (75 to 155 atoms): 22 to 910 s each on 16 vCPUs (AMD EPYC, Intel Xeon).", "r²SCAN+rVV10 single point of a slab in our DFT code, 5 runs (75 to 155 atoms): 26 to 460 s each on 16 vCPUs (AMD EPYC, Intel Xeon)."]}